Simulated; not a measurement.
{"title": "Native point defects in Al3Zr", "crystal": {"formula": "Al3Zr", "structure": "L12", "space group": "Pm-3m (221)", "r²SCAN conventional cell's edges in Å, and its angles": [4.086, 4.086, 4.086, 90.0, 90.0, 90.0]}, "method": "Plane-wave PAW DFT in our DFT code, in a periodic cell of 108 sites, at the perfect crystal's lattice at 0 K, with no spin–orbit coupling or zero-point energy. The learned potential PET-MAD proposed the starting structures, and gives none of the values. Structures and vibrations are r²SCAN's, without spin, with 0.25 eV of Gaussian smearing and k-points about 0.26 Å⁻¹ apart. Energies are single points on an interpolated mesh that is three times as fine, extrapolated from 0.15 eV of smearing to none, each with a search for lower electronic and magnetic states at 0.36 Å⁻¹. PBEsol and RPBE take those structures, scaled to their own volumes of the crystal. The smooth cutoff's middle is 360 eV in r²SCAN and 360 eV in the others. Each energy is corrected to zero pressure, by r²SCAN's stress and bulk modulus. The vibrations of 1 higher form were run separately, in 1 minute on an H100, and aren't among its listed runs.", "lab_check": "This method missed its lab check. The main method differed from the measured values of 12 energies of vacancies' formation and migration by 12% on average; 5 elements' activation energies of self-diffusion by 3% on average; 5 elements' diffusion coefficients at high temperatures by a factor of 6.9 on average (all too low); 7 tracers' activation energies in compounds by 27% on average (5 too high); and 4 tracers' diffusion coefficients in compounds by a factor of 110 on average (all too low). Those are in Al, Co, Cu, Mo, MoSi2, Ni2Si, Ni3Al, NiAl, TiAl and W, and we found no firm value for Ru, Rh or Ir. Only the compounds' tracers were outside our limits. Compounds were taken as exactly stoichiometric, though a slight excess of one element can move their energies by more than these misses.", "our_tests": "In r²SCAN, in five or six crystals of high symmetry, cells of over twice the size moved 24 single defects' formation energies by 2% on average (0.13 eV at most), and 10 vacancies' barriers by 2% (0.08 eV). One of those cells' 9 searches for an interstitial missed its lowest form, by 0.2 eV. Denser k-points moved such energies by under 1% on average, and prefactors by up to threefold. A second search, on another potential, repeated 20 of 20 defects' barriers, and VASP's single points differed on 13 by under 1% on average (0.04 eV at most). A search can still miss a lower form or route. ", "about": "Defects are dilute and in equilibrium, which a real film may be far from at 400 °C or less. All methods take their entropies from r²SCAN's classical harmonic vibrations, with any under 1.0 THz raised to that, and with an even thermal expansion to first order. Electrons' and spins' entropies are left out. A compound's formation energies are effective ones: the slope of the Arrhenius plot of a defect's number at 300 °C, at a fixed composition, which is about zero for the defect that holds an excess. An excess of either element is held in solution, though a real crystal may shed it as another phase. Lengths are in Å, volumes in Å³, charges in e and moments in μB. Bader charges are rough, and are left out where the program found their basins unstable.", "search": "Each unlike site's vacancy or antisite was shaken, and an extra atom was tried in the holes and as dumbbells. DFT relaxed the lowest few of each. A compound's vacancy may fall lower by taking in an atom of the other element, which isn't sought here.", "supercell": [[12.259, 0.0, 0.0], [0.0, 12.259, 0.0], [0.0, 0.0, 12.259]], "perfect crystal, in r²SCAN": {"Al": {"mean Bader charge": -0.26, "mean Bader volume": 17.2}, "Zr": {"mean Bader charge": 0.79, "mean Bader volume": 16.5}}, "sets of far-apart defects that keep the composition, eV": {"the vacancies of one formula unit": {"r²SCAN": 2.66, "PBEsol": 2.88, "RPBE": 2.21}, "one antisite of each kind": {"r²SCAN": 2.7, "PBEsol": 2.43, "RPBE": 2.22}, "Al's vacancy and interstitial": {"r²SCAN": 4.05, "PBEsol": 4.19, "RPBE": 3.75}, "Zr's vacancy and interstitial": {"r²SCAN": 4.14, "PBEsol": 4.31, "RPBE": 3.73}}, "defects": [{"defect": "Al vacancy", "stoichiometric": {"effective formation energy, eV": {"r²SCAN": 0.66, "PBEsol": 0.71, "RPBE": 0.54}, "log10 of its share of the sites at 400 °C": {"r²SCAN": -5.2, "PBEsol": -5.7, "RPBE": -4.4}}, "0.2 at.% more Al": {"effective formation energy, eV": {"r²SCAN": 0.89, "PBEsol": 0.96, "RPBE": 0.74}, "log10 of its share of the sites at 400 °C": {"r²SCAN": -6.2, "PBEsol": -6.8, "RPBE": -5.1}}, "0.2 at.% more Zr": {"effective formation energy, eV": {"r²SCAN": 0.4, "PBEsol": 0.49, "RPBE": 0.35}, "log10 of its share of the sites at 400 °C": {"r²SCAN": -4.1, "PBEsol": -4.8, "RPBE": -3.7}}, "r²SCAN relaxation volume": -3.2, "in r²SCAN": {"parts": [{"part": "Al vacancy", "neighbours": {"Al": "8 at 2.84", "Zr": "4 at 2.91"}, "neighbours in the perfect cell": {"Al": "8 at 2.89", "Zr": "4 at 2.89"}, "neighbours' mean Bader charges": {"Al": -0.27, "Zr": 0.81}}]}, "structure": {"elements, in order": "Al80Zr27", "positions": [[2.0076, 0.0278, 2.0435], [2.0074, 2.043, 0.0281], [0.0001, 2.0431, 6.1009], [2.0396, 0.001, 6.1281], [2.0074, 2.0431, 4.0582], [0.0, 2.0433, 10.2447], [2.0396, 0.0016, 10.217], [2.0433, 2.0431, 8.1727], [0.0002, 6.101, 2.0434], [2.0073, 4.0585, 2.0433], [2.0399, 6.1284, 0.0018], [-0.0001, 6.1269, 6.1268], [2.0398, 4.0849, 6.1283], [2.0397, 6.1283, 4.0847], [0.0002, 6.1271, 10.2185], [2.0398, 4.0847, 10.2171], [2.0405, 6.1288, 8.1726], [0.0003, 10.2444, 2.0434], [2.0434, 8.1728, 2.0432], [2.0398, 10.2171, 0.0016], [0.0002, 10.2184, 6.1266], [2.0405, 8.1729, 6.1288], [2.0396, 10.2169, 4.0851], [0.0002, 10.2185, 10.2185], [2.0406, 8.1727, 10.2165], [2.0405, 10.2165, 8.1723], [4.1126, 2.0433, 2.0432], [6.1295, -0.0008, 2.0432], [6.1295, 2.0433, -0.0008], [4.0769, 2.043, 6.1233], [6.1295, 0.0054, 6.1249], [6.1294, 2.0431, 4.0872], [4.0769, 2.0432, 10.222], [6.1295, 0.0055, 10.2206], [6.1295, 2.0431, 8.1726], [4.0769, 6.1232, 2.0431], [6.1294, 4.0873, 2.0432], [6.1296, 6.1249, 0.0054], [4.0839, 6.1282, 6.1283], [6.1294, 4.0807, 6.1249], [6.1294, 6.1247, 4.0809], [4.0839, 6.1283, 10.217], [6.1295, 4.081, 10.2204], [6.1295, 6.1287, 8.1726], [4.0769, 10.222, 2.0432], [6.1295, 8.1726, 2.0431], [6.1296, 10.2207, 0.0057], [4.0837, 10.217, 6.1283], [6.1295, 8.1727, 6.1288], [6.1295, 10.2204, 4.0807], [4.0838, 10.2171, 10.217], [6.1295, 8.1728, 10.2165], [6.1295, 10.2166, 8.1726], [8.1463, 2.0434, 2.0432], [10.2516, 0.0278, 2.0429], [10.2517, 2.0434, 0.0285], [8.1817, 2.0432, 6.1233], [10.2192, 0.0013, 6.1283], [10.2517, 2.0434, 4.058], [8.1821, 2.0433, 10.2221], [10.2194, 0.0018, 10.2172], [10.2157, 2.0433, 8.173], [8.1822, 6.1234, 2.0432], [10.2514, 4.0592, 2.0432], [10.2193, 6.1286, 0.0019], [8.1751, 6.1283, 6.1283], [10.2192, 4.0851, 6.1284], [10.2192, 6.1282, 4.0846], [8.1752, 6.1284, 10.217], [10.2194, 4.0851, 10.2172], [10.2186, 6.1289, 8.1728], [8.1819, 10.2221, 2.0432], [10.2157, 8.1725, 2.0432], [10.2194, 10.217, 0.0014], [8.1751, 10.217, 6.1283], [10.2185, 8.1727, 6.1288], [10.2193, 10.2169, 4.0849], [8.1752, 10.2172, 10.217], [10.2186, 8.1727, 10.2166], [10.2186, 10.2166, 8.1726], [0.0001, -0.0174, -0.017], [-0.0006, -0.0168, 4.1034], [0.0, 0.01, 8.1725], [0.0002, 4.1037, -0.0171], [0.0001, 4.1034, 4.1041], [0.0001, 4.0765, 8.1727], [0.0002, 8.1727, 0.0101], [0.0, 8.1726, 4.0764], [0.0, 8.1726, 8.1726], [4.0827, 0.0024, 0.0023], [4.0829, 0.0023, 4.0842], [4.0866, 0.0003, 8.1726], [4.0828, 4.0841, 0.0022], [4.0826, 4.084, 4.0841], [4.0866, 4.0861, 8.1727], [4.0868, 8.1727, 0.0002], [4.0867, 8.1726, 4.0861], [4.0925, 8.1726, 8.1727], [8.1766, 0.0026, 0.0023], [8.1764, 0.0023, 4.0841], [8.1724, 0.0003, 8.1728], [8.1762, 4.0843, 0.0023], [8.1761, 4.0841, 4.0843], [8.1724, 4.0861, 8.1727], [8.1724, 8.1728, 0.0002], [8.1724, 8.1726, 4.0861], [8.1666, 8.1727, 8.1726]]}}, {"defect": "Zr vacancy", "stoichiometric": {"effective formation energy, eV": {"r²SCAN": 0.67, "PBEsol": 0.77, "RPBE": 0.59}, "log10 of its share of the sites at 400 °C": {"r²SCAN": -5.7, "PBEsol": -5.9, "RPBE": -4.7}}, "0.2 at.% more Al": {"effective formation energy, eV": {"r²SCAN": 0.0, "PBEsol": 0.0, "RPBE": 0.0}, "log10 of its share of the sites at 400 °C": {"r²SCAN": -2.6, "PBEsol": -2.6, "RPBE": -2.6}}, "0.2 at.% more Zr": {"effective formation energy, eV": {"r²SCAN": 1.46, "PBEsol": 1.41, "RPBE": 1.16}, "log10 of its share of the sites at 400 °C": {"r²SCAN": -8.9, "PBEsol": -8.5, "RPBE": -6.7}}, "r²SCAN relaxation volume": -7.0, "in r²SCAN": {"parts": [{"part": "Zr vacancy", "neighbours": {"Al": "12 at 2.81"}, "neighbours in the perfect cell": {"Al": "12 at 2.89"}, "neighbours' mean Bader charges": {"Al": -0.2}}]}, "structure": {"elements, in order": "Al81Zr26", "positions": [[0.0001, 1.9838, 1.9839], [1.9839, -0.0001, 1.9839], [1.9838, 1.9837, 0.0], [0.0001, 2.048, 6.1296], [2.0481, 0.0, 6.1296], [2.0303, 2.0302, 4.0783], [0.0, 1.9838, 10.2753], [1.9838, -0.0001, 10.2752], [2.0303, 2.0302, 8.1807], [0.0, 6.1294, 2.0481], [2.0303, 4.0782, 2.0303], [2.0481, 6.1294, 0.0], [0.0001, 6.1295, 6.1295], [2.0423, 4.0807, 6.1296], [2.0422, 6.1295, 4.0807], [0.0, 6.1295, 10.2109], [2.0303, 4.0782, 10.2287], [2.0422, 6.1295, 8.1783], [0.0, 10.2751, 1.9838], [2.0303, 8.1806, 2.0303], [1.9839, 10.2752, 0.0], [0.0001, 10.2109, 6.1296], [2.0422, 8.1783, 6.1295], [2.0303, 10.2287, 4.0783], [0.0001, 10.2751, 10.2752], [2.0303, 8.1808, 10.2288], [2.0303, 10.2287, 8.1808], [4.0783, 2.0302, 2.0303], [6.1295, -0.0001, 2.0481], [6.1295, 2.048, 0.0], [4.0807, 2.0422, 6.1295], [6.1296, 0.0, 6.1295], [6.1295, 2.0422, 4.0807], [4.0783, 2.0302, 10.2287], [6.1295, 0.0, 10.2109], [6.1295, 2.0422, 8.1783], [4.0807, 6.1294, 2.0422], [6.1295, 4.0806, 2.0422], [6.1295, 6.1294, 0.0], [4.0653, 6.1295, 6.1295], [6.1295, 4.0653, 6.1295], [6.1295, 6.1295, 4.0653], [4.0807, 6.1295, 10.2168], [6.1295, 4.0807, 10.2168], [6.1295, 6.1295, 8.1938], [4.0783, 10.2287, 2.0303], [6.1295, 8.1782, 2.0423], [6.1295, 10.2109, 0.0], [4.0807, 10.2168, 6.1295], [6.1295, 8.1937, 6.1295], [6.1295, 10.2167, 4.0807], [4.0783, 10.2287, 10.2287], [6.1295, 8.1783, 10.2168], [6.1296, 10.2168, 8.1784], [8.1807, 2.0302, 2.0303], [10.2752, -0.0001, 1.9838], [10.2752, 1.9838, 0.0001], [8.1784, 2.0422, 6.1295], [10.211, 0.0, 6.1296], [10.2288, 2.0303, 4.0783], [8.1808, 2.0303, 10.2288], [10.2752, 0.0, 10.2752], [10.2288, 2.0303, 8.1807], [8.1783, 6.1294, 2.0423], [10.2288, 4.0782, 2.0303], [10.211, 6.1295, 0.0001], [8.1938, 6.1295, 6.1295], [10.2168, 4.0806, 6.1295], [10.2168, 6.1295, 4.0807], [8.1784, 6.1295, 10.2168], [10.2288, 4.0783, 10.2288], [10.2168, 6.1295, 8.1783], [8.1808, 10.2287, 2.0303], [10.2288, 8.1807, 2.0303], [10.2752, 10.2751, 0.0], [8.1784, 10.2168, 6.1295], [10.2168, 8.1783, 6.1295], [10.2288, 10.2287, 4.0784], [8.1808, 10.2287, 10.2288], [10.2288, 8.1807, 10.2288], [10.2288, 10.2287, 8.1808], [0.0, -0.0001, 4.0967], [0.0001, -0.0001, 8.1625], [0.0001, 4.0967, 0.0], [0.0001, 4.086, 4.0861], [0.0, 4.086, 8.1731], [0.0001, 8.1623, 0.0], [0.0, 8.173, 4.086], [0.0, 8.173, 8.173], [4.0967, -0.0001, 0.0], [4.086, 0.0, 4.0861], [4.0861, 0.0, 8.173], [4.086, 4.086, 0.0], [4.0778, 4.0778, 4.0779], [4.0779, 4.0779, 8.1812], [4.0861, 8.173, 0.0], [4.0779, 8.1811, 4.0779], [4.0779, 8.1811, 8.1812], [8.1624, 0.0, 0.0001], [8.1731, 0.0, 4.086], [8.173, 0.0, 8.173], [8.173, 4.086, 0.0001], [8.1812, 4.0778, 4.0779], [8.1812, 4.0779, 8.1811], [8.173, 8.1729, 0.0001], [8.1812, 8.1811, 4.0779], [8.1812, 8.1811, 8.1812]]}}, {"defect": "Al on Zr's site", "stoichiometric": {"effective formation energy, eV": {"r²SCAN": 1.65, "PBEsol": 1.58, "RPBE": 1.45}, "log10 of its share of the sites at 400 °C": {"r²SCAN": -11.9, "PBEsol": -10.6, "RPBE": -10.0}}, "0.2 at.% more Al": {"effective formation energy, eV": {"r²SCAN": 0.76, "PBEsol": 0.56, "RPBE": 0.67}, "log10 of its share of the sites at 400 °C": {"r²SCAN": -7.8, "PBEsol": -6.2, "RPBE": -7.1}}, "0.2 at.% more Zr": {"effective formation energy, eV": {"r²SCAN": 2.71, "PBEsol": 2.43, "RPBE": 2.22}, "log10 of its share of the sites at 400 °C": {"r²SCAN": -16.2, "PBEsol": -14.2, "RPBE": -12.6}}, "r²SCAN relaxation volume": -1.1, "in r²SCAN": {"parts": [{"part": "Al on Zr's site", "neighbours": {"Al": "12 at 2.82"}, "Bader charge": 0.13, "Bader volume": 15.4}]}, "structure": {"elements, in order": "Al82Zr26", "positions": [[-0.0004, 1.9968, 1.9973], [1.9957, 0.0002, 1.9957], [1.9964, 1.9962, 0.0], [0.0, 2.0559, 6.1295], [2.0562, -0.0001, 6.1296], [2.0351, 2.0347, 4.0845], [-0.0001, 1.9969, 10.2618], [1.9957, 0.0002, 10.2633], [2.0353, 2.0349, 8.1745], [0.0, 6.1292, 2.056], [2.0352, 4.0845, 2.0352], [2.056, 6.1293, 0.0001], [0.0002, 6.1296, 6.1295], [2.0449, 4.0849, 6.1295], [2.0449, 6.1295, 4.0848], [-0.0001, 6.1294, 10.2031], [2.0354, 4.0847, 10.2238], [2.0449, 6.1295, 8.174], [-0.0005, 10.2628, 1.9959], [2.0349, 8.1744, 2.0349], [1.9952, 10.2636, 0.0002], [0.0, 10.2027, 6.1296], [2.0448, 8.1741, 6.1295], [2.0349, 10.224, 4.0846], [0.0, 10.2629, 10.2632], [2.035, 8.1744, 10.2242], [2.0351, 10.2238, 8.1744], [4.0844, 2.0347, 2.035], [6.1294, 0.0001, 2.056], [6.1296, 2.0557, 0.0001], [4.085, 2.0445, 6.1294], [6.1294, -0.0003, 6.1295], [6.1295, 2.0446, 4.0848], [4.0844, 2.0347, 10.2241], [6.1297, 0.0, 10.2031], [6.1295, 2.0446, 8.1741], [4.0849, 6.1295, 2.0448], [6.1295, 4.0848, 2.0449], [6.1294, 6.1296, 0.0], [4.0783, 6.1296, 6.1294], [6.1294, 4.0781, 6.1294], [6.1294, 6.1297, 4.0782], [4.085, 6.1295, 10.2143], [6.1295, 4.0849, 10.2142], [6.1294, 6.1297, 8.1808], [4.0846, 10.224, 2.0349], [6.1294, 8.174, 2.0449], [6.1295, 10.2028, -0.0001], [4.0849, 10.214, 6.1294], [6.1294, 8.1809, 6.1294], [6.1295, 10.214, 4.085], [4.0846, 10.224, 10.2243], [6.1295, 8.1741, 10.2142], [6.1296, 10.214, 8.1741], [8.1744, 2.035, 2.0352], [10.2625, 0.0001, 1.9968], [10.2616, 1.9974, 0.0], [8.1739, 2.0446, 6.1295], [10.203, 0.0001, 6.1295], [10.224, 2.035, 4.0843], [8.1745, 2.0351, 10.2238], [10.2627, 0.0003, 10.2622], [10.2239, 2.035, 8.1746], [8.174, 6.1295, 2.0449], [10.2238, 4.0846, 2.0354], [10.2031, 6.1293, -0.0001], [8.1806, 6.1296, 6.1294], [10.2143, 4.0849, 6.1294], [10.2143, 6.1295, 4.0849], [8.174, 6.1296, 10.2142], [10.2236, 4.0845, 10.2237], [10.2143, 6.1295, 8.1741], [8.1742, 10.2238, 2.0351], [10.2241, 8.1743, 2.0351], [10.263, 10.2625, 0.0], [8.1739, 10.214, 6.1295], [10.2143, 8.174, 6.1295], [10.2241, 10.2237, 4.0846], [8.1743, 10.2236, 10.2239], [10.224, 8.1745, 10.224], [10.2241, 10.2238, 8.1745], [-0.0024, 0.0027, 0.0], [0.0001, -0.0004, 4.1285], [0.0003, -0.0003, 8.1304], [0.0002, 4.1279, 0.0001], [0.0002, 4.0894, 4.0895], [0.0001, 4.0892, 8.1696], [0.0002, 8.1301, 0.0001], [0.0001, 8.1697, 4.0893], [0.0, 8.1697, 8.1698], [4.1282, -0.0004, 0.0001], [4.0894, -0.0003, 4.0892], [4.0894, -0.0003, 8.1697], [4.0895, 4.0891, 0.0], [4.0792, 4.079, 4.0792], [4.0793, 4.0792, 8.1798], [4.0892, 8.1699, 0.0001], [4.0788, 8.18, 4.079], [4.0791, 8.1799, 8.18], [8.1309, -0.0004, 0.0001], [8.1696, -0.0003, 4.0895], [8.1697, -0.0003, 8.1697], [8.1696, 4.0893, 0.0001], [8.1797, 4.0793, 4.0793], [8.1797, 4.0794, 8.1795], [8.1697, 8.1697, 0.0002], [8.1801, 8.1797, 4.079], [8.1799, 8.1797, 8.1798]]}}, {"defect": "Zr on Al's site", "stoichiometric": {"effective formation energy, eV": {"r²SCAN": 1.05, "PBEsol": 0.86, "RPBE": 0.77}, "log10 of its share of the sites at 400 °C": {"r²SCAN": -7.0, "PBEsol": -6.3, "RPBE": -5.3}}, "0.2 at.% more Al": {"effective formation energy, eV": {"r²SCAN": 1.94, "PBEsol": 1.88, "RPBE": 1.55}, "log10 of its share of the sites at 400 °C": {"r²SCAN": -11.2, "PBEsol": -10.7, "RPBE": -8.2}}, "0.2 at.% more Zr": {"effective formation energy, eV": {"r²SCAN": 0.0, "PBEsol": 0.0, "RPBE": 0.0}, "log10 of its share of the sites at 400 °C": {"r²SCAN": -2.7, "PBEsol": -2.7, "RPBE": -2.7}}, "r²SCAN relaxation volume": 11.4, "in r²SCAN": {"parts": [{"part": "Zr on Al's site", "neighbours": {"Al": "8 at 2.88", "Zr": "4 at 3.00"}, "Bader charge": 0.63, "Bader volume": 16.7}]}, "structure": {"elements, in order": "Al80Zr28", "positions": [[2.0402, 0.0098, 2.0432], [2.0404, 2.043, 0.0098], [0.0, 2.0432, 6.1258], [2.0578, 0.0077, 6.1384], [2.0404, 2.0431, 4.0766], [-0.0001, 2.0433, 10.2195], [2.0578, 0.0079, 10.2067], [2.0433, 2.0431, 8.1726], [0.0003, 6.1254, 2.0433], [2.0404, 4.0767, 2.0432], [2.058, 6.1386, 0.008], [0.0002, 6.1398, 6.1397], [2.058, 4.0783, 6.1386], [2.058, 6.1386, 4.0783], [0.0002, 6.14, 10.2054], [2.0579, 4.0784, 10.2067], [2.0479, 6.1304, 8.1727], [0.0002, 10.2193, 2.0433], [2.0435, 8.1723, 2.0431], [2.058, 10.2068, 0.0079], [0.0001, 10.2054, 6.1398], [2.0479, 8.1729, 6.1304], [2.0578, 10.2066, 4.0786], [0.0003, 10.2054, 10.2052], [2.0478, 8.1727, 10.2148], [2.0479, 10.2149, 8.1725], [4.0669, 2.0431, 2.0432], [6.1296, 0.0143, 2.0432], [6.1295, 2.0432, 0.0145], [4.0857, 2.0431, 6.1254], [6.1294, 0.0036, 6.1315], [6.1295, 2.043, 4.0719], [4.0856, 2.0431, 10.2199], [6.1294, 0.0038, 10.2139], [6.1294, 2.043, 8.1727], [4.0859, 6.1254, 2.0431], [6.1297, 4.0719, 2.0431], [6.1295, 6.1314, 0.0037], [4.0941, 6.1326, 6.1326], [6.1294, 4.0823, 6.1315], [6.1295, 6.1312, 4.0825], [4.0941, 6.1326, 10.2127], [6.1295, 4.0826, 10.2138], [6.1295, 6.1315, 8.1727], [4.0858, 10.2198, 2.0431], [6.1296, 8.1727, 2.0431], [6.1295, 10.2141, 0.0039], [4.0941, 10.2126, 6.1327], [6.1295, 8.1727, 6.1316], [6.1295, 10.2138, 4.0825], [4.0942, 10.2128, 10.2127], [6.1296, 8.1727, 10.2138], [6.1295, 10.2139, 8.1727], [8.1917, 2.0431, 2.0433], [10.2184, 0.0093, 2.0429], [10.2185, 2.0434, 0.0094], [8.1727, 2.0431, 6.1257], [10.2011, 0.0079, 6.1388], [10.2185, 2.0431, 4.0771], [8.173, 2.0433, 10.2198], [10.2012, 0.0081, 10.2067], [10.2157, 2.0432, 8.1729], [8.1734, 6.1255, 2.0432], [10.2185, 4.0774, 2.0433], [10.2012, 6.1389, 0.0082], [8.1651, 6.1327, 6.1328], [10.2012, 4.0787, 6.1388], [10.2013, 6.1386, 4.0783], [8.165, 6.1327, 10.2127], [10.2012, 4.0788, 10.2067], [10.2113, 6.1305, 8.1727], [8.1728, 10.2197, 2.0432], [10.2158, 8.1726, 2.0432], [10.2012, 10.2066, 0.0079], [8.1651, 10.2127, 6.1327], [10.2114, 8.1726, 6.1304], [10.2012, 10.2065, 4.0785], [8.165, 10.2128, 10.2127], [10.2113, 8.1728, 10.215], [10.2113, 10.215, 8.1727], [0.0, -0.0748, -0.0748], [-0.0003, -0.0745, 4.1611], [0.0001, 0.003, 8.1725], [0.0002, 4.1613, -0.0748], [0.0002, 4.1609, 4.1613], [0.0001, 4.0835, 8.1726], [0.0002, 8.1726, 0.0028], [0.0002, 8.1724, 4.0834], [0.0001, 8.1726, 8.1726], [4.1082, -0.0133, -0.0134], [4.1082, -0.0136, 4.0999], [4.0913, -0.0019, 8.1726], [4.1082, 4.0997, -0.0135], [4.1083, 4.0996, 4.0998], [4.0914, 4.0882, 8.1727], [4.0915, 8.1727, -0.0021], [4.0914, 8.1727, 4.0883], [4.096, 8.1727, 8.1728], [8.151, -0.0134, -0.0136], [8.1509, -0.0136, 4.1], [8.1677, -0.002, 8.1728], [8.1509, 4.0999, -0.0135], [8.1508, 4.0999, 4.1001], [8.1676, 4.0883, 8.1726], [8.1676, 8.1727, -0.0021], [8.1676, 8.1725, 4.0884], [8.1631, 8.1728, 8.1727], [-0.0005, 2.0432, 2.0432]]}}, {"defect": "Al interstitial", "stoichiometric": {"effective formation energy, eV": {"r²SCAN": 3.38, "PBEsol": 3.49, "RPBE": 3.21}, "log10 of its share of the sites at 400 °C": {"r²SCAN": -23.4, "PBEsol": -24.0, "RPBE": -22.0}}, "0.2 at.% more Al": {"effective formation energy, eV": {"r²SCAN": 3.16, "PBEsol": 3.23, "RPBE": 3.01}, "log10 of its share of the sites at 400 °C": {"r²SCAN": -22.3, "PBEsol": -22.9, "RPBE": -21.2}}, "0.2 at.% more Zr": {"effective formation energy, eV": {"r²SCAN": 3.65, "PBEsol": 3.7, "RPBE": 3.4}, "log10 of its share of the sites at 400 °C": {"r²SCAN": -24.5, "PBEsol": -24.9, "RPBE": -22.6}}, "r²SCAN relaxation volume": 21.9, "in r²SCAN": {"parts": [{"part": "Al interstitial", "neighbours": {"Al": "1 at 2.40, 4 at 2.53, 1 at 2.84", "Zr": "4 at 3.00"}}], "dumbbell": "Al and Al share Al's site, 2.40 Å apart along about ⟨001⟩.", "other atoms far off any site, with that distance": [["Al", 1.19]]}, "structure": {"elements, in order": "Al82Zr27", "positions": [[-0.306, 2.0431, 2.128], [2.0431, -0.3066, 2.1282], [2.043, 2.0435, -1.207], [0.0169, 2.0431, 6.1294], [2.043, 0.017, 6.1294], [2.0432, 2.043, 4.0423], [-0.3112, 2.0432, 10.1315], [2.0429, -0.3106, 10.1312], [2.0431, 2.0431, 8.2117], [-0.0286, 6.1408, 2.0383], [2.043, 4.3923, 2.128], [2.043, 6.1636, 0.0007], [-0.012, 6.1318, 6.1296], [2.0431, 4.0693, 6.1293], [2.0431, 6.1604, 4.148], [-0.0295, 6.1415, 10.2206], [2.0431, 4.3977, 10.1316], [2.0431, 6.1609, 8.1102], [-0.0291, 10.2045, 2.0384], [2.0431, 8.1725, 2.0495], [2.0431, 10.1815, 0.0004], [-0.0121, 10.2134, 6.1297], [2.043, 8.1727, 6.1294], [2.0431, 10.185, 4.1486], [-0.0295, 10.2038, 10.2206], [2.043, 8.1731, 10.2097], [2.043, 10.1845, 8.1101], [4.3929, 2.0432, 2.1281], [6.1407, -0.0288, 2.0383], [6.1637, 2.0431, 0.0004], [4.0691, 2.0431, 6.1293], [6.132, -0.0119, 6.1297], [6.1603, 2.0432, 4.1486], [4.3971, 2.0432, 10.1313], [6.1414, -0.0295, 10.2207], [6.1607, 2.0431, 8.11], [4.1148, 6.1407, 2.0383], [6.1408, 4.1153, 2.0383], [6.1102, 6.1102, 0.0003], [4.098, 6.1319, 6.1297], [6.1317, 4.0982, 6.1297], [6.1321, 6.1323, 4.0786], [4.1158, 6.1415, 10.2207], [6.1414, 4.1157, 10.2205], [6.1321, 6.1321, 8.1803], [4.1153, 10.2046, 2.0383], [6.1349, 8.1728, 2.037], [6.11, 10.2352, 0.0002], [4.0979, 10.2133, 6.1297], [6.1343, 8.1724, 6.1295], [6.1323, 10.2129, 4.0786], [4.1155, 10.2039, 10.2207], [6.1351, 8.1725, 10.2221], [6.1321, 10.2131, 8.1804], [8.1727, 2.0432, 2.0495], [10.2045, -0.0286, 2.0383], [10.1816, 2.0431, 0.0006], [8.1726, 2.0432, 6.1294], [10.2133, -0.0117, 6.1296], [10.1848, 2.0432, 4.1481], [8.1725, 2.0431, 10.2096], [10.2037, -0.0295, 10.2208], [10.1843, 2.0432, 8.1103], [8.1724, 6.135, 2.037], [10.2044, 4.1149, 2.0383], [10.235, 6.1102, 0.0004], [8.1726, 6.1343, 6.1295], [10.2133, 4.0981, 6.1297], [10.2131, 6.1322, 4.0787], [8.1726, 6.1351, 10.2221], [10.2037, 4.1157, 10.2205], [10.2131, 6.1321, 8.18], [8.1725, 10.2103, 2.037], [10.2102, 8.1727, 2.037], [10.2349, 10.2351, 0.0003], [8.1726, 10.2108, 6.1294], [10.2108, 8.1723, 6.1294], [10.2129, 10.213, 4.0787], [8.1726, 10.2102, 10.2222], [10.2101, 8.1726, 10.2221], [10.213, 10.213, 8.1802], [2.0435, 2.0428, 1.1946], [-0.0093, -0.0093, 4.1059], [-0.0094, -0.0091, 8.1539], [0.1016, 3.9846, -0.0008], [-0.0092, 4.0953, 4.1057], [-0.0089, 4.0953, 8.1538], [-0.0071, 8.1728, 0.0002], [-0.0117, 8.1728, 4.0923], [-0.0119, 8.1726, 8.1666], [3.9844, 0.1017, -0.0011], [4.0958, -0.0095, 4.1061], [4.0953, -0.009, 8.1538], [3.9847, 3.9844, -0.0009], [4.0956, 4.0956, 4.1057], [4.0951, 4.0953, 8.1538], [4.0933, 8.1726, 0.0001], [4.0979, 8.1728, 4.0923], [4.098, 8.1727, 8.1666], [8.1725, -0.007, 0.0002], [8.1725, -0.0116, 4.0923], [8.1727, -0.0119, 8.1665], [8.1725, 4.0932, 0.0001], [8.1725, 4.0981, 4.0923], [8.1725, 4.098, 8.1666], [8.1725, 8.1728, 0.0001], [8.1726, 8.1725, 4.0883], [8.1725, 8.1728, 8.1707], [0.1019, 0.1015, -0.0009]]}}, {"defect": "Al interstitial", "stoichiometric": {"effective formation energy, eV": {"r²SCAN": 3.43, "PBEsol": 3.6, "RPBE": 3.31}, "log10 of its share of the sites at 400 °C": {"r²SCAN": -23.5, "PBEsol": -24.6, "RPBE": -22.5}}, "0.2 at.% more Al": {"effective formation energy, eV": {"r²SCAN": 3.2, "PBEsol": 3.34, "RPBE": 3.12}, "log10 of its share of the sites at 400 °C": {"r²SCAN": -22.5, "PBEsol": -23.5, "RPBE": -21.8}}, "0.2 at.% more Zr": {"effective formation energy, eV": {"r²SCAN": 3.69, "PBEsol": 3.81, "RPBE": 3.5}, "log10 of its share of the sites at 400 °C": {"r²SCAN": -24.6, "PBEsol": -25.5, "RPBE": -23.2}}, "r²SCAN relaxation volume": 21.3, "in r²SCAN": {"parts": [{"part": "Al interstitial", "neighbours": {"Al": "6 at 2.54"}}]}}, {"defect": "Zr interstitial", "stoichiometric": {"effective formation energy, eV": {"r²SCAN": 3.47, "PBEsol": 3.54, "RPBE": 3.15}, "log10 of its share of the sites at 400 °C": {"r²SCAN": -24.4, "PBEsol": -25.4, "RPBE": -22.3}}, "0.2 at.% more Al": {"effective formation energy, eV": {"r²SCAN": 4.14, "PBEsol": 4.31, "RPBE": 3.73}, "log10 of its share of the sites at 400 °C": {"r²SCAN": -27.4, "PBEsol": -28.7, "RPBE": -24.4}}, "0.2 at.% more Zr": {"effective formation energy, eV": {"r²SCAN": 2.68, "PBEsol": 2.9, "RPBE": 2.57}, "log10 of its share of the sites at 400 °C": {"r²SCAN": -21.1, "PBEsol": -22.7, "RPBE": -20.3}}, "r²SCAN relaxation volume": 33.4, "in r²SCAN": {"parts": [{"part": "Zr interstitial", "neighbours": {"Al": "6 at 2.60"}}]}, "structure": {"elements, in order": "Al81Zr28", "positions": [[2.0431, -0.5599, 2.0431], [2.0431, 2.0432, -0.5599], [-0.0875, 2.0431, 6.183], [2.0431, -0.0874, 6.183], [2.0431, 2.0431, 4.6459], [-0.0876, 2.0431, 10.1622], [2.0431, -0.0874, 10.1622], [2.0431, 2.0432, 8.1726], [-0.0875, 6.1831, 2.0431], [2.0431, 4.646, 2.0431], [2.0431, 6.1831, -0.0875], [-0.0103, 6.1253, 6.1252], [2.0431, 4.1739, 6.183], [2.0431, 6.1831, 4.1738], [-0.0103, 6.1253, 10.22], [2.0431, 4.1739, 10.1621], [2.0431, 6.1492, 8.1726], [-0.0876, 10.1622, 2.0431], [2.0431, 8.1726, 2.0431], [2.0431, 10.1622, -0.0875], [-0.0103, 10.2201, 6.1252], [2.0431, 8.1727, 6.1491], [2.0431, 10.1622, 4.1739], [-0.0104, 10.2201, 10.22], [2.0431, 8.1726, 10.196], [2.0431, 10.1961, 8.1725], [4.6461, 2.0432, 2.0431], [6.1831, -0.0875, 2.0431], [6.1831, 2.0431, -0.0875], [4.1738, 2.0431, 6.183], [6.1252, -0.0104, 6.1251], [6.1831, 2.0432, 4.1738], [4.1738, 2.0432, 10.1621], [6.1252, -0.0104, 10.22], [6.1492, 2.0431, 8.1725], [4.1738, 6.1831, 2.0431], [6.1831, 4.1739, 2.0431], [6.1252, 6.1253, -0.0104], [4.0966, 6.1253, 6.1252], [6.1252, 4.0966, 6.1252], [6.1252, 6.1253, 4.0966], [4.0966, 6.1253, 10.22], [6.1252, 4.0967, 10.22], [6.1374, 6.1375, 8.1726], [4.1738, 10.1622, 2.0431], [6.1492, 8.1727, 2.0431], [6.1252, 10.2201, -0.0104], [4.0966, 10.2201, 6.1252], [6.1374, 8.1727, 6.1374], [6.1252, 10.2201, 4.0965], [4.0966, 10.2201, 10.22], [6.1374, 8.1727, 10.2078], [6.1374, 10.2078, 8.1726], [8.1726, 2.0432, 2.0431], [10.1622, -0.0874, 2.0431], [10.1622, 2.0431, -0.0875], [8.1726, 2.0431, 6.1491], [10.2201, -0.0103, 6.1252], [10.1622, 2.0431, 4.1738], [8.1727, 2.0431, 10.196], [10.22, -0.0104, 10.22], [10.196, 2.0431, 8.1726], [8.1727, 6.1492, 2.0431], [10.1622, 4.1739, 2.0431], [10.2201, 6.1252, -0.0104], [8.1726, 6.1375, 6.1374], [10.22, 4.0966, 6.1252], [10.22, 6.1253, 4.0965], [8.1726, 6.1375, 10.2078], [10.22, 4.0966, 10.22], [10.2078, 6.1375, 8.1726], [8.1726, 10.1961, 2.0431], [10.1961, 8.1726, 2.0431], [10.22, 10.2201, -0.0104], [8.1727, 10.2079, 6.1374], [10.2078, 8.1727, 6.1374], [10.22, 10.2201, 4.0965], [8.1726, 10.2078, 10.2078], [10.2078, 8.1727, 10.2078], [10.2078, 10.2079, 8.1726], [-0.5598, 2.0432, 2.0431], [0.0527, 0.0527, 0.0526], [0.0526, 0.0526, 4.0335], [-0.0191, -0.0191, 8.1726], [0.0527, 4.0336, 0.0526], [0.0526, 4.0336, 4.0336], [-0.0192, 4.1054, 8.1726], [-0.0191, 8.1727, -0.0192], [-0.0191, 8.1727, 4.1053], [-0.0127, 8.1726, 8.1726], [4.0336, 0.0527, 0.0526], [4.0337, 0.0526, 4.0335], [4.1054, -0.0191, 8.1726], [4.0336, 4.0336, 0.0526], [4.0337, 4.0337, 4.0336], [4.1054, 4.1054, 8.1726], [4.1054, 8.1727, -0.0192], [4.1054, 8.1727, 4.1053], [4.099, 8.1726, 8.1726], [8.1726, -0.0191, -0.0192], [8.1726, -0.0191, 4.1053], [8.1726, -0.0126, 8.1726], [8.1726, 4.1054, -0.0192], [8.1726, 4.1054, 4.1054], [8.1726, 4.099, 8.1726], [8.1726, 8.1726, -0.0128], [8.1726, 8.1726, 4.099], [8.1726, 8.1727, 8.1726], [2.0431, 2.043, 2.043]]}}], "run_times": ["r²SCAN relaxation of the crystal, and its stresses in each functional, in our DFT code (4 atoms): 23 s on 16 vCPUs (AMD EPYC).", "r²SCAN relaxation in our DFT code, 9 runs (107 to 109 atoms): 11 to 56 s each on 16 vCPUs (AMD EPYC).", "r²SCAN single point, with a search for lower electronic states, in our DFT code, 8 runs (107 to 109 atoms): 143 to 184 s each on 16 vCPUs (AMD EPYC).", "PBEsol single point, with a search for lower electronic states, in our DFT code, 8 runs (107 to 109 atoms): 79 to 106 s each on 16 vCPUs (AMD EPYC).", "RPBE single point, with a search for lower electronic states, in our DFT code, 8 runs (107 to 109 atoms): 73 to 122 s each on 16 vCPUs (AMD EPYC).", "r²SCAN vibrations in our DFT code, 8 runs (107 to 109 atoms): 9 to 39 s each on one H200.", "search for forms on a learned potential, 6 runs (107 to 109 atoms): 29 to 191 s each on 16 vCPUs (AMD EPYC, Intel Xeon).", "r²SCAN single points on proposed structures in our DFT code, 6 runs (107 to 109 atoms): 25 to 59 s each on 16 vCPUs (AMD EPYC)."]}